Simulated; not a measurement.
{"formula": "La2AgIn3", "space_group": "Cm", "property": "orbital make-up of the electronic states", "method": {"name": "r²SCAN, with Löwdin's projections of the states", "program": "our DFT code", "known_error": "In our tests on 61 crystals, our DFT code and VASP agreed within 0.05 eV on a centre and 1 point on a share nine times in ten, but another choice of orbitals often changes a share by 10 to 60% of itself, and typically moves a centre by 0.1 eV, or by 0.3 for an early metal's d and 0.7 for a metal's p."}, "notes": ["Our DFT code projects the states on free atoms' orbitals, made orthogonal by Löwdin's method, and our own script averages over energy, so counts and shares are approximate.", "A shell's centre is the mean energy of the middle 80% of its filled states, over all its element's atoms, and its marks are the means around their 10% and 90% points. Its count includes its share of the bonds, so a formally empty shell has one too.", "Energies are from the Fermi level, and states are counted down to −12 eV, or −17 for La 5d, In 5s and In 5p. A shell may have gaps between its marks, so its centre is a mean and needn't be a level. Weight in a distant band can pull a mark far out, and the centre too.", "Densities of states are of both spins, and are converged to about 5%, except beside narrow peaks and in dips. Those at the Fermi level are averaged over about 0.1 eV, so beside a steep edge they take in its tail.", "The rest of the states lies in shells that aren't named, such as most elements' outer s, or in no orbital, as between the atoms. Most metals' empty p shells aren't projected on, so their neighbours' counts and shares take in part of that weight.", "The d shell of La is wide enough to take in part of the neighbours' states, so its weight in the filled states and at the Fermi level can be too high.", "The f shell of La is empty in the free atom, so its count is mixed in from other states, and its weight in the filled states and at the Fermi level depends much on the projection.", "These states are calculated without spin–orbit coupling, which would split In 5p."], "caution": "The crystal's structure or ground state is in some doubt; see the notes after the results.", "values": {"filled_shells": {"La 5d": {"electrons_per_atom": 2.1, "centre_eV": -1.89, "lower_mark_eV": -5.8, "upper_mark_eV": -0.2}, "La 4f": {"electrons_per_atom": 0.1, "centre_eV": -1.3, "lower_mark_eV": -4.3, "upper_mark_eV": -0.2}, "Ag 4d": {"electrons_per_atom": 9.7, "centre_eV": -4.94, "lower_mark_eV": -5.5, "upper_mark_eV": -4.4}, "In 5s": {"electrons_per_atom": 1.1, "centre_eV": -5.78, "lower_mark_eV": -7.6, "upper_mark_eV": -2.5}, "In 5p": {"electrons_per_atom": 2.2, "centre_eV": -2.16, "lower_mark_eV": -5.7, "upper_mark_eV": -0.5}}, "states_at_the_fermi_level_per_eV_per_atom": 0.61, "mean_states_per_eV_per_atom_in_ranges_from_the_fermi_level": {"−1.5 to 0 eV": 0.65, "−0.3 to 0 eV": 0.49, "0 to 0.3 eV": 0.52, "0 to 1.5 eV": 0.71}, "shares_at_the_fermi_level_percent": {"La 5d": 61, "In 5p": 25, "La 4f": 5, "In 5s": 2, "Ag 4d": 1, "the rest": 6}, "states_at_the_fermi_level_per_eV_per_atom_of_its_element": {"La 5d": 1.12, "La 4f": 0.084, "Ag 4d": 0.05, "In 5s": 0.026, "In 5p": 0.31}}, "structure": {"cell": {"a": 11.465, "b": 4.96, "c": 7.9, "beta": 132.88}, "sites": [["La", "2a", 0, 0, 0], ["La", "2a", 0.0644, 0, 0.5686], ["Ag", "2a", 0.3602, 0, 0.5561], ["In", "2a", 0.3687, 0, 0.174], ["In", "2a", 0.6844, 0, 0.9737], ["In", "2a", 0.7004, 0, 0.4032]], "relaxed_in": "r²SCAN", "starting_structure": "a guess, made by putting other elements into another crystal's structure, and relaxing or resizing it with learned potentials"}, "ground_state": {"method": "r²SCAN", "program": "our DFT code", "energy_above_hull_meV_per_atom": 19, "magnetic_order": "ferromagnetic", "kind_of_order_is_decided_in_this_method": false}, "notes_on_the_results": {"notes": ["Within 1.5 eV of the Fermi level the density of states, per eV and atom and averaged over about 0.1 eV, is highest (1.76) at the upper end of that range. Within 1.5 eV of the Fermi level it is lowest (0.45) at −0.20 eV.", "The remaining notes are on the crystal's structure and ground state.", "The crystal lies 19 meV per atom above another structure of this formula, one from our own calculations in space group P3m1.", "The magnetic order is undecided, since the lowest states are too close to rank with confidence. DFT often gives a metal weak moments that the real one lacks, so this one's may not be real."]}, "run_times": {"this_property": ["Our DFT code, r²SCAN single point with density of states (6 atoms, 8×8×8 k-mesh, 15×15×15 k-mesh for the density of states, spin-polarised): 3.5 min on 16 vCPUs (AMD EPYC)."]}}